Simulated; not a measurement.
{"formula": "CuTaPS5", "space_group": "P-1", "property": "orbital make-up of the electronic states", "method": {"name": "r²SCAN+rVV10, with Löwdin's projections of the states", "program": "our DFT code", "known_error": "In our tests on 61 crystals, our DFT code and VASP agreed within 0.05 eV on a centre and 1 point on a share nine times in ten, but another choice of orbitals often changes a share by 10 to 60% of itself, and typically moves a centre by 0.1 eV, or by 0.3 for an early metal's d and 0.7 for a metal's p."}, "notes": ["Our DFT code projects the states on free atoms' orbitals, made orthogonal by Löwdin's method, and our own script averages over energy, so counts and shares are approximate.", "A shell's centre is the mean energy of the middle 80% of its filled states, over all its element's atoms, and its marks are the means around their 10% and 90% points. Its count includes its share of the bonds, so a formally empty shell has one too.", "Energies are from the valence-band top, and states are counted down to −12 eV, or −17 for Ta 5d, P 3p and S 3p. A shell may have gaps between its marks, so its centre is a mean and needn't be a level. Weight in a distant band can pull a mark far out, and the centre too.", "The shares of the highest filled and the lowest empty state are means over any states that are degenerate with them. Those within 0.3 eV can differ, since a flatter band nearby can outweigh that state.", "The rest of the states lies in shells that aren't named, such as most elements' outer s, or in no orbital, as between the atoms. Most metals' empty p shells aren't projected on, so their neighbours' counts and shares take in part of that weight.", "These states are calculated without spin–orbit coupling, which would split Ta 5d.", "The remaining notes are on the crystal's structure and ground state.", "r²SCAN+rVV10 puts Cu's and Ag's filled d levels too high, so such a compound's gap is typically 0.6 to 1.1 eV too narrow, and can close."], "structure": {"cell": {"a": 6.925, "b": 6.934, "c": 14.774, "alpha": 77.99, "beta": 89.87, "gamma": 76.86}, "sites": [["Cu", "2i", 0.038, 0.3345, 0.3678], ["Cu", "2i", 0.4472, 0.7364, 0.8531], ["Ta", "2i", 0.2022, 0.5003, 0.4999], ["Ta", "2i", 0.2971, 0.5014, 0.9998], ["P", "2i", 0.0627, 0.223, 0.1515], ["P", "2i", 0.4648, 0.6536, 0.6417], ["S", "2i", 0.0081, 0.4656, 0.8864], ["S", "2i", 0.0671, 0.2069, 0.5253], ["S", "2i", 0.0918, 0.0884, 0.2839], ["S", "2i", 0.1541, 0.8619, 0.9219], ["S", "2i", 0.2547, 0.5475, 0.3305], ["S", "2i", 0.2753, 0.4517, 0.6696], ["S", "2i", 0.3183, 0.1413, 0.0767], ["S", "2i", 0.4146, 0.8847, 0.7035], ["S", "2i", 0.4419, 0.7535, 0.5009], ["S", "2i", 0.4752, 0.6095, 0.111]], "relaxed_in": "r²SCAN+rVV10", "starting_structure": "a guess, made by putting other elements into another crystal's structure, and relaxing or resizing it with learned potentials"}, "values": {"filled_shells": {"Cu 3d": {"electrons_per_atom": 9.6, "centre_eV": -3.2, "lower_mark_eV": -4.7, "upper_mark_eV": -1.7}, "Ta 5d": {"electrons_per_atom": 3.8, "centre_eV": -3.64, "lower_mark_eV": null, "upper_mark_eV": -0.3}, "P 3p": {"electrons_per_atom": 2.8, "centre_eV": null, "lower_mark_eV": null, "upper_mark_eV": -4.8}, "S 3p": {"electrons_per_atom": 4.5, "centre_eV": -4.01, "lower_mark_eV": -6.9, "upper_mark_eV": -1.7}}, "shares_within_0.3_eV_of_the_valence_band_top_percent": {"Ta 5d": 71, "S 3p": 21, "Cu 3d": 3, "the rest": 5}, "shares_within_0.3_eV_of_the_conduction_band_bottom_percent": {"Ta 5d": 38, "S 3p": 36, "Cu 3d": 10, "P 3p": 3, "the rest": 12}, "shares_of_the_highest_filled_state_percent": {"Ta 5d": 69, "S 3p": 20, "Cu 3d": 3, "the rest": 8}, "shares_of_the_lowest_empty_state_percent": {"S 3p": 39, "Ta 5d": 33, "Cu 3d": 12, "P 3p": 3, "the rest": 12}}, "ground_state": {"method": "r²SCAN+rVV10", "program": "our DFT code", "energy_above_hull_meV_per_atom": 13, "magnetic_order": "none"}, "notes_on_the_results": {"notes": ["Part of P 3p lies far down, among the s bands, which pull its lower mark down to −14.6 eV, and can pull its centre too, which comes out at −9.05 eV, so neither is given as a value.", "Part of Ta 5d lies far down, among the s bands, which pull its lower mark down to −9.8 eV, so that isn't given as a value."]}, "run_times": {"this_property": ["Our DFT code, r²SCAN+rVV10 single point with density of states (32 atoms, 75 k-points, 324-point k-mesh for the density of states): 3.2 min on 16 vCPUs (AMD EPYC)."]}}